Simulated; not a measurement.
{"series": "NH₂ replaced by X (1.1 per nm², or 1/6 for each (1×1) cell of the unreconstructed face), on AlN(10-10), with one NH₂ on each top Al and one H on each top N", "what_changes": "the halogen X", "about": "These values are gathered from the members' own records, and the series may have further members that aren't given here. A pair of members is compared in the methods that have both. The methods disagree on it if two put it in opposite orders, each by more than any stated margin, and it's otherwise too close to tell if one is within that margin. Signs are counted likewise. A percentage is null where the mean size is within the margin. Agreement between methods doesn't show that they're right.", "quantities": [{"quantity": "the mean energy of NH₂(surface) + HX(g) → X(surface) + NH₃(g), in eV", "methods_and_checks": ["r²SCAN+rVV10, on the lowest structures that a search on learned potentials and DFT's relaxations found. A mean or a change counts from the starting surface. RPBE, rev-vdW-DF2 and HSE06 are single points on the r²SCAN+rVV10 structures and lattice, and of those only rev-vdW-DF2 has dispersion. The cell keeps the untreated lattice, so a modified layer can be strained. Energies have no zero-point, thermal or spin–orbit terms, and none is a barrier. These values haven't been checked against measurements."], "members": [{"member": "F", "note": "The added atoms lie on the surface, and break none of its back bonds.", "r²SCAN+rVV10": -1.45, "RPBE": -1.55, "rev-vdW-DF2": -1.37, "HSE06": -1.48}, {"member": "Cl", "note": "The added atoms lie on the surface, and break none of its back bonds.", "r²SCAN+rVV10": -1.04, "RPBE": -0.99, "rev-vdW-DF2": -0.99, "HSE06": -1.04}, {"member": "Br", "note": "The added atoms lie on the surface, and break none of its back bonds.", "r²SCAN+rVV10": -0.97, "RPBE": -0.86, "rev-vdW-DF2": -0.9, "HSE06": -0.96}], "agreement": {"margin": 0.03, "all methods": {"on_each_member's_sign": {"agree": 3, "disagree": 0}, "on_each_pair's_order": {"agree": 3, "disagree": 0}}, "RPBE against r²SCAN+rVV10": {"on_each_member's_sign": {"agree": 3, "disagree": 0}, "on_each_pair's_order": {"agree": 3, "disagree": 0}, "mean_difference": 0.02, "mean_absolute_difference_as_percent_of_the_mean_size": 7.5, "mean_absolute_difference_in_changes_between_members_as_percent_of_their_mean_size": 43.8}, "rev-vdW-DF2 against r²SCAN+rVV10": {"on_each_member's_sign": {"agree": 3, "disagree": 0}, "on_each_pair's_order": {"agree": 3, "disagree": 0}, "mean_difference": 0.0667, "mean_absolute_difference_as_percent_of_the_mean_size": 5.8, "mean_absolute_difference_in_changes_between_members_as_percent_of_their_mean_size": 6.2}, "HSE06 against r²SCAN+rVV10": {"on_each_member's_sign": {"agree": 3, "disagree": 0}, "on_each_pair's_order": {"agree": 3, "disagree": 0}, "mean_difference": -0.00667, "mean_absolute_difference_as_percent_of_the_mean_size": 1.2, "mean_absolute_difference_in_changes_between_members_as_percent_of_their_mean_size": 8.3}}}, {"quantity": "the rise of the vacuum level over the slab's inside, in eV", "methods_and_checks": ["r²SCAN+rVV10, on the lowest structures that a search on learned potentials and DFT's relaxations found. A mean or a change counts from the starting surface. RPBE, rev-vdW-DF2 and HSE06 are single points on the r²SCAN+rVV10 structures and lattice, and of those only rev-vdW-DF2 has dispersion. The cell keeps the untreated lattice, so a modified layer can be strained. Energies have no zero-point, thermal or spin–orbit terms, and none is a barrier. These values haven't been checked against measurements."], "members": [{"member": "F", "r²SCAN+rVV10": 0.27, "RPBE": 0.26, "rev-vdW-DF2": 0.26, "HSE06": 0.28}, {"member": "Cl", "r²SCAN+rVV10": 0.45, "RPBE": 0.44, "rev-vdW-DF2": 0.43, "HSE06": 0.46}, {"member": "Br", "r²SCAN+rVV10": 0.5, "RPBE": 0.48, "rev-vdW-DF2": 0.48, "HSE06": 0.51}], "agreement": {"margin": 0.03, "all methods": {"on_each_member's_sign": {"agree": 3, "disagree": 0}, "on_each_pair's_order": {"agree": 3, "disagree": 0}}, "RPBE against r²SCAN+rVV10": {"on_each_member's_sign": {"agree": 3, "disagree": 0}, "on_each_pair's_order": {"agree": 3, "disagree": 0}, "mean_difference": -0.0133, "mean_absolute_difference_as_percent_of_the_mean_size": 3.3, "mean_absolute_difference_in_changes_between_members_as_percent_of_their_mean_size": 4.3}, "rev-vdW-DF2 against r²SCAN+rVV10": {"on_each_member's_sign": {"agree": 3, "disagree": 0}, "on_each_pair's_order": {"agree": 3, "disagree": 0}, "mean_difference": -0.0167, "mean_absolute_difference_as_percent_of_the_mean_size": 4.1, "mean_absolute_difference_in_changes_between_members_as_percent_of_their_mean_size": 4.3}, "HSE06 against r²SCAN+rVV10": {"on_each_member's_sign": {"agree": 3, "disagree": 0}, "on_each_pair's_order": {"agree": 3, "disagree": 0}, "mean_difference": 0.01, "mean_absolute_difference_as_percent_of_the_mean_size": 2.5, "mean_absolute_difference_in_changes_between_members_as_percent_of_their_mean_size": 0.0}}}]}